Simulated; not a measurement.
{"formula": "Rb2AsO3F", "space_group": "Pnma", "property": "band gap", "method": {"name": "HSE06, without phonons or spin–orbit coupling, but for the values that name the coupling", "program": "dft", "known_error": "In our tests on crystals other than halides to which it gave 4 to 6 eV, HSE06 missed 14 measured band gaps by 0.4 eV on average, nearly always too narrow, and 28 edges of absorption by as much, either way."}, "structure": {"cell": {"a": 8.129, "b": 6.338, "c": 10.723}, "sites": [["Rb", "4c", 0.0137, 0.25, 0.2177], ["Rb", "4c", 0.1784, 0.25, 0.5709], ["As", "4c", 0.2387, 0.25, 0.9096], ["O", "4c", 0.3259, 0.25, 0.0497], ["O", "8d", 0.2404, 0.5287, 0.3292], ["F", "4c", 0.0215, 0.25, 0.9457]], "relaxed_in": "r²SCAN", "starting_structure": "a guess, made by putting other elements into another crystal's structure, and relaxing or resizing it with learned potentials"}, "values": {"band_gap_eV": 5.55, "gap_type": "direct", "valence_top_at": "Γ", "conduction_bottom_at": "Γ", "least_direct_gap_eV": 5.55, "band_gap_with_spin_orbit_eV": 5.55}, "ground_state": {"method": "r²SCAN", "program": "dft", "energy_above_hull_meV_per_atom": 0, "band_gap_eV": 4.41, "magnetic_order": "none"}, "notes_on_the_results": {"notes": ["Spin–orbit coupling doesn't change the gap in r²SCAN on this structure, and so is taken not to change HSE06's."]}, "run_times": {"this_property": ["HSE06 single point with band energies (28 atoms, 12 k-points, bands at 6 k-points): 39 s on 16 vCPUs (Intel Xeon).", "r²SCAN+SOC single point with band energies (28 atoms, 24 k-points, with a search for the band edges over many further k-points): 29 s on 16 vCPUs (Intel Xeon).", "Together these used 18 vCPU-minutes.", "Of these, the runs added for a study of the band edges with spin–orbit coupling (methods run: r²SCAN+SOC) used 7.7 vCPU-minutes.", "A calculation may also rest on runs that weren't added for it."]}}